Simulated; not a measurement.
{"formula": "La2TeS2", "space_group": "P-3m1", "property": "dielectric response", "method": {"name": "r²SCAN perturbation theory for the field, and r²SCAN+rVV10 finite displacements for the vibrations, at 0 K", "program": "dft", "known_error": "In our tests against measurements, in r²SCAN, electronic permittivities of main-group and closed-shell compounds were typically 4% too high (65 crystals), and static ones under 20 were 4% off (85, mostly measured at room temperature)."}, "notes": ["The indices and the reflectance, at normal incidence, hold well below the gap and above the vibrations, and the polarisability is by Clausius and Mossotti's relation. A single permittivity is a mean over directions, and the single index and the reflectance follow from the mean electronic permittivity. The principal indices are listed lowest first, and the birefringence is their spread.", "Tensors have x along a and y in the plane of a and b, and a Born tensor is that of the atom at its site's listed position, with a row for each direction of the field.", "The listed frequencies are harmonic, at Γ and transverse, with each degenerate set given once. Stability away from Γ wasn't calculated.", "The values leave out spin–orbit coupling.", "The remaining notes are on the crystal's structure and ground state.", "The gap in r²SCAN+rVV10 is typically 20 to 30% too narrow, by our tests."], "structure": {"cell": {"a": 4.72, "c": 7.802}, "sites": [["La", "2d", "1/3", "2/3", 0.2658], ["Te", "1a", 0, 0, 0], ["S", "2d", "1/3", "2/3", 0.6365]], "relaxed_in": "r²SCAN+rVV10", "starting_structure": "a guess, made by putting other elements into another crystal's structure, and relaxing or resizing it with learned potentials"}, "values": {"static_permittivity": 14.8, "electronic_permittivity": 6.73, "ionic_permittivity": 8.09, "refractive_index": 2.59, "principal_refractive_indices": [2.59, 2.597, 2.597], "birefringence": 0.007, "reflectance_below_the_gap": 0.197, "electronic_polarisability_Å3_per_formula_unit": 23.6, "static_permittivity_tensor": [[15.0, 0, 0], [0, 15.0, 0], [0, 0, 14.4]], "electronic_permittivity_tensor": [[6.74, 0, 0], [0, 6.74, 0], [0, 0, 6.71]], "born_charges_e": [{"site": "La", "mean": 4.07, "tensor": [[4.18, 0, 0], [0, 4.18, 0], [0, 0, 3.85]]}, {"site": "Te", "mean": -2.53, "tensor": [[-2.55, 0, 0], [0, -2.55, 0], [0, 0, -2.5]]}, {"site": "S", "mean": -2.8, "tensor": [[-2.9, 0, 0], [0, -2.9, 0], [0, 0, -2.6]]}], "infrared_active_frequencies_cm-1": [93, 113, 227, 229], "permittivity_that_each_adds": [2.49, 1.49, 1.08, 3.03], "other_optical_frequencies_cm-1": [78, 137, 236, 254], "highest_polar_longitudinal_frequency_cm-1": 300}, "ground_state": {"method": "r²SCAN+rVV10", "program": "dft", "energy_above_hull_meV_per_atom": 0, "magnetic_order": "none"}, "notes_on_the_results": {"notes": ["Of the 8.09 that the ions add to the mean permittivity, 3.03 comes from the vibration at 229 cm⁻¹ (kinetic energy 83% S and 16% La), 2.49 from that at 93 cm⁻¹ (73% Te and 24% La) and 1.49 from that at 113 cm⁻¹ (70% Te and 30% La). The polar vibrations' mean frequency, weighted by what each adds and taken over inverse squares, is 129 cm⁻¹.", "The lowest optical vibration's kinetic energy is 92% La, and the highest one's 92% S.", "The structure's symmetry forbids piezoelectricity."]}, "run_times": {"this_property": ["r²SCAN+rVV10 finite-difference Γ-point phonons with their ground state (5 atoms, 144 k-points): 15 s on 16 vCPUs (AMD EPYC).", "r²SCAN DFPT permittivity and Born charges with their ground state (5 atoms, 144 k-points, further k-points of its own for the field's response): 34 s on 4 vCPUs (AMD EPYC).", "Together these used 6.3 vCPU-minutes."]}}